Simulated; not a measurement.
{"formula": "Fr3ScS3", "space_group": "C2/m", "property": "relaxed structure and formation energy", "method": {"name": "r²SCAN+rVV10", "program": "dft", "known_error": "On compounds with a large volume per atom in our tests, it missed measured formation enthalpies by 0.06 eV per atom and volumes by 1.7% on average."}, "notes": ["The values with spin–orbit coupling rest on a further run, with no atom moved. All the others leave it out.", "The hull is built from a list of measured and predicted phases of these elements, in the same method. Most of those were relaxed by a learned potential and then loosely by DFT, which in a few left the potential's cell as it was.", "A label such as Fr1 counts that element's sites, in the structure's order.", "Our list of phases has no other structure of this formula, so none was compared.", "Nearly all the compounds of Fr from which the hull is built are copies of like elements' compounds, so a missing competing phase is likelier than usual.", "Francium has no stable isotope, so this crystal is radioactive.", "The gap in r²SCAN+rVV10 is typically 20 to 30% too narrow, by our tests."], "values": {"formation_energy_eV_per_atom": -1.666, "energy_above_hull_meV_per_atom": 0, "band_gap_eV": 2.69, "gap_is_direct": true, "least_direct_gap_eV": 2.69, "density_g_per_cm3": 4.99, "volume_Å3_per_atom": 38.51, "magnetic_order": "none", "formation_energy_with_spin_orbit_eV_per_atom": -1.67, "band_gap_with_spin_orbit_eV": 2.68, "least_direct_gap_with_spin_orbit_eV": 2.68, "dimensions_of_bonding": 3, "is_polar": false, "nearest_neighbours_Å": {"Sc–S": 2.4, "Fr–S": 3.44}, "neighbours": {"Fr1": "6 S (2 at 3.49, 2 at 3.72 and 2 at 3.78 Å)", "Fr2": "6 S (2 at 3.58, 2 at 3.66 and 2 at 4.12 Å) and 2 Sc at 4.08 Å [2 more S at 4.87 Å]", "Fr3": "5 S (1 at 3.44, 2 at 3.60 and 2 at 3.65 Å)", "Sc": "4 S (2 at 2.40 and 2 at 2.49 Å) [ScS₄ tetrahedron, angles 93 to 116°]", "S1": "2 Sc at 2.49 Å (87° apart) and 5 Fr (1 at 3.44, 2 at 3.78 and 2 at 4.12 Å)", "S2": "1 Sc at 2.40 Å and 6 Fr at 3.49 to 3.72 Å"}, "shortest_distances_of_other_pairs_Å": {"Sc–Sc": 3.44, "Fr–Fr": 3.78}, "lowest_mixture_of_other_formulas": [{"formula": "FrScS2", "space_group": "P6_3/mmc", "share_of_atoms": 0.571, "formation_energy_eV_per_atom": -1.954, "structure_is_by_analogy": true}, {"formula": "Fr2S", "space_group": "Pnma", "share_of_atoms": 0.429, "formation_energy_eV_per_atom": -1.187, "structure_is_by_analogy": true}], "energy_above_that_mixture_meV_per_atom": -41}, "structure": {"cell": {"a": 9.375, "b": 13.875, "c": 8.553, "beta": 104.26}, "sites": [["Fr", "4g", 0, 0.1765, 0], ["Fr", "4h", 0, 0.267, 0.5], ["Fr", "4i", 0.3786, 0, 0.1468], ["Sc", "4i", 0.1626, 0, 0.6464], ["S", "4i", 0.1012, 0, 0.3461], ["S", "8j", 0.2115, 0.3595, 0.2252]], "relaxed_in": "r²SCAN+rVV10", "before_relaxation": {"source": "a guess, made by putting other elements into another crystal's structure, with its cell estimated from like compounds, by learned potentials and a fit to DFT's volumes", "space_group": "C2/m", "cell": {"a": 9.427, "b": 14.37, "c": 8.461, "beta": 103.3}, "sites": [["Fr", "4g", 0, 0.1787, 0], ["Fr", "4h", 0, 0.2569, 0.5], ["Fr", "4i", 0.3833, 0, 0.1489], ["Sc", "4i", 0.1666, 0, 0.646], ["S", "4i", 0.0983, 0, 0.3364], ["S", "8j", 0.2066, 0.361, 0.2272]]}}, "notes_on_the_results": {"notes": ["DFT reaches this structure both by itself and after a learned potential has taken the relaxation's first steps. No distortion of lower symmetry was looked for, except any that an order of spins or orbitals brings, so the crystal may be unstable against one.", "Through its 4 S, Sc shares an edge with 1 Sc. That count leaves out Fr.", "The formation energy is relative to bcc Fr (a calculated form, as the solid has never been made), hcp Sc (ferromagnetic in r²SCAN+rVV10, unlike the real metal; the moments lower that metal by about 40 meV per Sc atom) and orthorhombic S₈.", "The relaxed crystal is itself among the listed phases, one built by analogy with a form of Cs₃ScS₃.", "No moments survive from a start with parallel spins.", "The band gap is direct, at Γ."]}, "run_times": {"relaxation_and_ground_state": ["The learned potential PET-MAD, first guess at the structure, which DFT may not use (14 atoms): 14 s on 4 vCPUs (AMD EPYC).", "r²SCAN+rVV10 single point, 3 runs (14 atoms, 16 k-points): from 38 s to 64 s (spin-polarised) on 4 vCPUs, summing to 2.7 min.", "r²SCAN+rVV10 relaxation, 3 runs (14 atoms): from 50 s (84 k-points, 2 steps) to 1.8 min (16 k-points, 9 steps) on 16 vCPUs (Intel Xeon), summing to 3.7 min.", "r²SCAN+rVV10 single point with band energies (14 atoms, 16 k-points, bands at 75 k-points): 73 s on 16 vCPUs (Intel Xeon).", "r²SCAN+rVV10 single point with band energies (14 atoms, 16 k-points, bands at 5 k-points): 77 s on 4 vCPUs (Intel Xeon).", "r²SCAN+rVV10+SOC single point with band energies (14 atoms, 16 k-points, bands at 11 k-points): 3.1 min on 16 vCPUs (Intel Xeon).", "Together these used 2.4 vCPU-hours."]}}